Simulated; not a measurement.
{"series": "Covers on the 0.62 nm (110) film of CoSi (B20) with both faces ending in Si that, as cut, lies 0.58 Å above the next layer, of Co and Si", "what_changes": "the element on its upper face, at 3.7 atoms per nm²", "about": "These values are gathered from the members' own records, and the series may have further members that aren't given here. A pair of members is compared in the methods that have both. The methods disagree on it if two put it in opposite orders, each by more than any stated margin, and it's otherwise too close to tell if one is within that margin. Signs are counted likewise. A percentage is null where the mean size is within the margin. Agreement between methods doesn't show that they're right.", "quantities": [{"quantity": "the change in the ballistic conductance along [001], in % of the bare film's", "methods_and_checks": ["Plane-wave DFT in VASP, for perfect, free-standing cuts through the crystal, relaxed in r²SCAN, and scaled to each other method's lattice. The cover has one atom in each repeat of the bare film, or 3.7 per nm². It's perfectly ordered, so it changes the bands but scatters nothing. Its atoms lie 4.4 Å apart, in rows that are 6.2 Å apart and run at 0° to [001] and 90° to [1-10]. Sizes are nominal. The ballistic conductance counts the open channels at 300 K, and isn't a resistivity. It hasn't been checked against measurements."], "members": [{"member": "Cl", "note": "It has moments in r²SCAN, unlike the bulk in these runs. r²SCAN tends to overestimate a metal's moments, so they may be too large or spurious. The methods differ by over half on the largest moment, which is part of their spread. In r²SCAN the conductance changes by over half within 0.1 eV of the chemical potential, so a small error in the levels would move it much.", "r²SCAN": -43.0, "PBEsol": -32.0, "RPBE": -13.0}, {"member": "F", "note": "It has moments in r²SCAN, unlike the bulk in these runs. r²SCAN tends to overestimate a metal's moments, so they may be too large or spurious. The methods differ by over half on the largest moment, which is part of their spread. In r²SCAN the conductance changes by over half within 0.1 eV of the chemical potential, so a small error in the levels would move it much.", "r²SCAN": -54.0, "PBEsol": -29.0, "RPBE": -25.0}, {"member": "H", "note": "It has moments in r²SCAN, unlike the bulk in these runs. r²SCAN tends to overestimate a metal's moments, so they may be too large or spurious. The methods differ by over half on the largest moment, which is part of their spread.", "r²SCAN": -22.0, "PBEsol": -23.0, "RPBE": -16.0}, {"member": "N", "note": "It has moments in r²SCAN, unlike the bulk in these runs. r²SCAN tends to overestimate a metal's moments, so they may be too large or spurious. The methods differ by over half on the largest moment, which is part of their spread. In r²SCAN the cover is unstable to its molecules at this coverage.", "r²SCAN": -27.0, "PBEsol": -33.0, "RPBE": -35.0}, {"member": "O", "note": "It has moments in r²SCAN, unlike the bulk in these runs. r²SCAN tends to overestimate a metal's moments, so they may be too large or spurious. The methods differ by over half on the largest moment, which is part of their spread.", "r²SCAN": -54.0, "PBEsol": -36.0, "RPBE": -5.0}], "agreement": {"margin": 3.0, "all methods": {"on_each_member's_sign": {"agree": 5, "disagree": 0}, "on_each_pair's_order": {"agree": 2, "disagree": 6, "too_close_to_tell": 2}}, "PBEsol against r²SCAN": {"on_each_member's_sign": {"agree": 5, "disagree": 0}, "on_each_pair's_order": {"agree": 5, "disagree": 1, "too_close_to_tell": 4}, "mean_difference": 9.4, "mean_absolute_difference_as_percent_of_the_mean_size": 30.5, "mean_absolute_difference_in_changes_between_members_as_percent_of_their_mean_size": 89.0}, "RPBE against r²SCAN": {"on_each_member's_sign": {"agree": 5, "disagree": 0}, "on_each_pair's_order": {"agree": 3, "disagree": 5, "too_close_to_tell": 2}, "mean_difference": 21.2, "mean_absolute_difference_as_percent_of_the_mean_size": 61.0, "mean_absolute_difference_in_changes_between_members_as_percent_of_their_mean_size": 151.6}}}, {"quantity": "the change in the ballistic conductance along [1-10], in % of the bare film's", "methods_and_checks": ["Plane-wave DFT in VASP, for perfect, free-standing cuts through the crystal, relaxed in r²SCAN, and scaled to each other method's lattice. The cover has one atom in each repeat of the bare film, or 3.7 per nm². It's perfectly ordered, so it changes the bands but scatters nothing. Its atoms lie 4.4 Å apart, in rows that are 6.2 Å apart and run at 0° to [001] and 90° to [1-10]. Sizes are nominal. The ballistic conductance counts the open channels at 300 K, and isn't a resistivity. It hasn't been checked against measurements."], "members": [{"member": "Cl", "note": "It has moments in r²SCAN, unlike the bulk in these runs. r²SCAN tends to overestimate a metal's moments, so they may be too large or spurious. The methods differ by over half on the largest moment, which is part of their spread. In r²SCAN the conductance changes by over half within 0.1 eV of the chemical potential, so a small error in the levels would move it much.", "r²SCAN": -39.0, "PBEsol": 4.0, "RPBE": -8.0}, {"member": "F", "note": "It has moments in r²SCAN, unlike the bulk in these runs. r²SCAN tends to overestimate a metal's moments, so they may be too large or spurious. The methods differ by over half on the largest moment, which is part of their spread. In r²SCAN the conductance changes by over half within 0.1 eV of the chemical potential, so a small error in the levels would move it much.", "r²SCAN": -36.0, "PBEsol": -4.0, "RPBE": -23.0}, {"member": "H", "note": "It has moments in r²SCAN, unlike the bulk in these runs. r²SCAN tends to overestimate a metal's moments, so they may be too large or spurious. The methods differ by over half on the largest moment, which is part of their spread.", "r²SCAN": -10.0, "PBEsol": -2.0, "RPBE": -28.0}, {"member": "N", "note": "It has moments in r²SCAN, unlike the bulk in these runs. r²SCAN tends to overestimate a metal's moments, so they may be too large or spurious. The methods differ by over half on the largest moment, which is part of their spread. In r²SCAN the cover is unstable to its molecules at this coverage.", "r²SCAN": -4.0, "PBEsol": -2.0, "RPBE": -16.0}, {"member": "O", "note": "It has moments in r²SCAN, unlike the bulk in these runs. r²SCAN tends to overestimate a metal's moments, so they may be too large or spurious. The methods differ by over half on the largest moment, which is part of their spread.", "r²SCAN": -23.0, "PBEsol": -9.0, "RPBE": -3.0}], "agreement": {"margin": 3.0, "all methods": {"on_each_member's_sign": {"agree": 1, "disagree": 1, "too_close_to_tell": 3}, "on_each_pair's_order": {"agree": 0, "disagree": 7, "too_close_to_tell": 3}}, "PBEsol against r²SCAN": {"on_each_member's_sign": {"agree": 2, "disagree": 1, "too_close_to_tell": 2}, "on_each_pair's_order": {"agree": 2, "disagree": 4, "too_close_to_tell": 4}, "mean_difference": 19.8, "mean_absolute_difference_as_percent_of_the_mean_size": 88.4, "mean_absolute_difference_in_changes_between_members_as_percent_of_their_mean_size": 110.4}, "RPBE against r²SCAN": {"on_each_member's_sign": {"agree": 4, "disagree": 0, "too_close_to_tell": 1}, "on_each_pair's_order": {"agree": 4, "disagree": 5, "too_close_to_tell": 1}, "mean_difference": 6.8, "mean_absolute_difference_as_percent_of_the_mean_size": 83.9, "mean_absolute_difference_in_changes_between_members_as_percent_of_their_mean_size": 135.4}}}]}